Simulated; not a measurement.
{"material": "P6₃/mmc WS₂(0001) on R-3m RbDyS₂(0001)", "family": "junctions of semiconductors and insulators", "design": {"substrate": "RbDyS2", "film": "WS2", "fit": 1}, "method": "One abrupt interface between two stoichiometric slabs in vacuum, at 0 K, with the film strained to the substrate. Indices are on the axes of each space group's standard setting. Each crystal was relaxed beforehand in r²SCAN+rVV10 in VASP. The learned potential PET-MAD ranked its faces and endings, and with D3 chose the arrangement, and but for magnetic metals and some other magnets set the film's thinning and inner displacements and each slab's far face, which DFT holds as they are. r²SCAN+rVV10 in our DFT code (PAW, 480 eV, dipole correction) relaxed up to 6 Å on each side of the interface, and the same atoms of each slab alone, for up to three pairs of endings. The values are those of the pair with the highest work of separation less the cost of its two cuts, which is the potential's less what the bare slabs gain in DFT. Band edges are those of the unstrained bulk crystals in HSE06, plus any spin–orbit shift from r²SCAN in VASP, lined up by the atoms' potentials in each slab's middle, and followed to the interface along any field there.", "check_against_measurements": {"summary": "The valence offsets were compared with published measurements on 103 pairs, whatever face was measured, and the conduction offsets on 40, many of them derived from measured gaps. They were 0.91 and 0.93 eV off (root mean square). Half of the valence offsets were within 0.38 eV, but 19 missed by over 1 eV, and the worst by 3.9 eV. Sorted afterwards, those with a face that is said to be made neutral by a partly filled plane, or with a warning of a field, did no better than predicting no change, and those with a gap of over 6 eV were about 1.2 eV off. The work and the dipole are unchecked. About a fifth of the library was added after this comparison: most of its magnets, ordered alloys and semimetals, every crystal of over 24 atoms, and those with Pr, Nd or a noble gas.", "properties": {"valence offset": {"bar": "missed, with a mean error in a change of 0.92 eV, against a bar of 0.35 and 1.76 for predicting no change", "least_change_taken_as_resolved": "0.95 eV"}, "conduction offset": {"bar": "missed, with a mean error in a change of 0.70 eV, against a bar of 0.35 and 1.42 for predicting no change", "least_change_taken_as_resolved": "0.95 eV"}}}, "known_limit": "Where our DFT code holds a lanthanide's 4f shell in the core, it uses pslibrary's PAW files with an added f projector. That projector was set by agreement with VASP, so a repeat in VASP isn't wholly independent.", "warnings": ["The 4f electrons of Dy are held in the core, as for a trivalent atom, by pslibrary's PAW files with an added f projector that was set by agreement with VASP.", "Nothing tests how far the two crystals would react in time, or whether this interface could be grown. Other faces, endings or oxygen contents can give very different values."], "caution": "Some of these results are doubtful; see the notes after them.", "substrate": {"formula": "RbDyS2", "space_group": "R-3m", "lattice_lengths_A": [4.041, 4.041, 22.827], "face": "(0001)", "cells_in_the_ending": 2, "outer_planes_before_relaxing": "Rb, S₂ at 2.3 Å", "on_the_relaxed_bare_face": "each element's outermost atom lies at a depth of 0.0 Å for Rb, 2.0 Å for S and 3.5 Å for Dy", "hse06_gap_eV": 3.14, "r2scan_rvv10_gap_without_spin_orbit_coupling_eV": 2.6, "spin_orbit_coupling_included": true, "bare_ionisation_energy_eV": 2.13, "bare_electron_affinity_eV": -1.01}, "film": {"formula": "WS2", "space_group": "P6_3/mmc", "lattice_lengths_A": [3.167, 3.167, 12.419], "face": "(0001)", "cells_in_the_ending": 1, "outer_planes_before_relaxing": "S, W at 1.6 Å", "on_the_relaxed_bare_face": "each element's outermost atom lies at a depth of 0.0 Å for S and 1.6 Å for W", "note": "The lattice lengths are the unstrained crystal's, and the bare levels the strained film's.", "hse06_gap_eV": 1.5, "r2scan_rvv10_gap_without_spin_orbit_coupling_eV": 1.11, "spin_orbit_coupling_included": true, "bare_ionisation_energy_eV": 5.25, "bare_electron_affinity_eV": 3.75}, "fit": "7 cells of WS₂(0001) on 4 of RbDyS₂(0001), with [41-50] along [1-210], in 56.6 Å² and 132 atoms; the film is strained by −3.5% and −3.5% in the plane and +2.3% along its normal", "values": {"valence_offset_eV": -0.65, "conduction_offset_eV": -2.28, "work_of_separation_J_per_m2": 0.27, "shortest_distance_across_A": 3.44, "interface_dipole_eV": 2.47, "alignment": "staggered (type II), with the lower conduction edge in WS₂ and the higher valence edge in RbDyS₂"}, "standard_errors": {}, "definitions": {"valence_offset_eV": "The film's valence edge less the substrate's.", "conduction_offset_eV": "The film's conduction edge less the substrate's.", "work_of_separation_J_per_m2": "The energy to part the interface into two relaxed slabs, with the film still strained.", "shortest_distance_across_A": "The shortest distance between an atom of the substrate and one of the film.", "interface_dipole_eV": "How far joining raises the film's levels against the substrate's, from where a common vacuum level puts them."}, "search": ["the learned potential PET-MAD, with D3's dispersion, relaxed 32 placings, and has a work of separation of 0.51 J/m² for this one", "RbDyS₂(0001) is made neutral by a partly filled outer plane, and ends, before relaxing and in 2 cells of its face, in Rb, S₂ at 2.3 Å", "WS₂ ends, before relaxing and in one cell of its face, in S, W at 1.6 Å", "the potential has no spin, and was given Y in place of Dy"], "other_endings": [], "bonding": "shortest distance across 3.44 Å (S–Rb, the film's atom first); contacts within 1.17 times their covalent radii and 0.7 Å of both atoms' shortest: S–Rb 7.1 per nm² at 3.44–3.47 Å", "structure": {"cell_A": [[-8.083, 0.0, 0.0], [4.041, -7.0, 0.0], [0.0, 0.0, 60.48]], "symbols": "Rb S S Dy Dy S S Rb Rb S S Dy Dy S S Rb Rb S S Dy Dy S S Rb Rb S S Dy Dy S S Rb Rb S S Dy Dy S S Rb Rb S S Dy Dy S S Rb S W S S W S S W S S W S S W S S W S S W S S W S S W S S W S S W S S W S S W S S W S S W S S W S S W S S W S S W S S W S S W S S W S S W S S W S S W S S W S S W S S W S", "substrate_atoms": 48, "positions_from_the_learned_potential_A": [[-2.05, -3.51, 6.52], [-4.04, -4.66, 8.6], [-2.03, -1.17, 8.57], [0.01, -2.33, 10.03], [-4.06, -2.34, 10.07], [-2.01, -3.49, 11.54], [2.0, -3.51, 11.54], [-2.02, -1.17, 13.85], [-4.04, -4.67, 13.85], [-4.04, -2.33, 16.18], [-0.0, -2.33, 16.18], [-0.0, -0.0, 17.65], [-2.02, -3.5, 17.65], [-2.02, -1.17, 19.13], [-4.04, -4.67, 19.13], [-0.0, -2.33, 21.46], [-4.04, -2.33, 21.46], [-2.04, -3.5, 23.69], [-4.03, -6.99, 23.7], [-4.06, -4.68, 25.25], [-2.01, -1.16, 25.2], [-0.01, -2.34, 26.64], [-4.03, -2.32, 26.67], [-2.0, -3.5, 28.83], [-4.07, -0.02, 6.52], [-6.06, -1.16, 8.6], [-0.01, -4.67, 8.57], [2.03, -5.83, 10.03], [-2.04, -5.84, 10.07], [0.01, -6.99, 11.54], [-0.02, -0.01, 11.54], [-0.0, -4.67, 13.85], [-6.06, -1.17, 13.85], [-2.02, -5.83, 16.18], [2.02, -5.83, 16.18], [2.02, -3.5, 17.65], [-4.04, -0.0, 17.65], [0.0, -4.67, 19.13], [-6.06, -1.17, 19.13], [2.02, -5.83, 21.46], [-2.02, -5.83, 21.46], [-4.06, -0.01, 23.69], [-6.05, -3.49, 23.69], [-6.08, -1.18, 25.25], [0.01, -4.66, 25.2], [2.01, -5.83, 26.64], [-2.01, -5.82, 26.66], [0.02, -6.97, 28.82], [-4.58, -5.25, 53.96], [1.77, -4.92, 52.36], [-4.58, -5.25, 50.76], [1.77, -4.92, 47.69], [-4.58, -5.25, 46.09], [1.77, -4.92, 44.49], [-4.58, -5.25, 41.33], [1.77, -4.92, 39.73], [-4.58, -5.26, 38.13], [1.76, -4.92, 35.07], [-4.59, -5.26, 33.47], [1.77, -4.92, 31.86], [-1.69, -4.25, 53.96], [-3.43, -3.92, 52.36], [-1.69, -4.25, 50.76], [-3.42, -3.92, 47.69], [-1.69, -4.25, 46.09], [-3.42, -3.92, 44.49], [-1.69, -4.25, 41.33], [-3.42, -3.92, 39.73], [-1.69, -4.26, 38.13], [-3.43, -3.92, 35.07], [-1.7, -4.25, 33.47], [-3.44, -3.92, 31.88], [-4.0, -2.25, 53.96], [-5.73, -1.92, 52.36], [-4.0, -2.25, 50.76], [-5.73, -1.92, 47.69], [-4.0, -2.25, 46.09], [-5.73, -1.92, 44.49], [-4.0, -2.25, 41.33], [-5.73, -1.92, 39.73], [-4.0, -2.26, 38.13], [-5.74, -1.92, 35.07], [-4.02, -2.25, 33.47], [-5.74, -1.92, 31.86], [1.19, -3.25, 53.96], [-0.54, -2.92, 52.36], [1.19, -3.25, 50.76], [-0.54, -2.92, 47.69], [1.19, -3.25, 46.09], [-0.54, -2.92, 44.49], [1.2, -3.25, 41.33], [-0.54, -2.92, 39.73], [1.2, -3.26, 38.13], [-0.55, -2.92, 35.07], [1.19, -3.25, 33.47], [-0.54, -2.91, 31.88], [-1.12, -1.25, 53.96], [-2.85, -0.92, 52.36], [-1.12, -1.25, 50.76], [-2.85, -0.92, 47.69], [-1.12, -1.25, 46.09], [-2.85, -0.92, 44.49], [-1.11, -1.25, 41.33], [-2.85, -0.92, 39.73], [-1.11, -1.26, 38.13], [-2.86, -0.91, 35.07], [-1.12, -1.25, 33.47], [-2.85, -0.92, 31.88], [0.62, -6.25, 53.96], [-1.12, -5.92, 52.36], [0.61, -6.25, 50.76], [-1.11, -5.92, 47.69], [0.62, -6.25, 46.09], [-1.11, -5.92, 44.49], [0.62, -6.25, 41.33], [-1.11, -5.92, 39.73], [0.62, -6.26, 38.13], [-1.12, -5.92, 35.07], [0.61, -6.25, 33.47], [-1.13, -5.91, 31.88], [-6.31, -0.25, 53.96], [-4.0, -6.92, 52.36], [-6.31, -0.25, 50.76], [-4.0, -6.92, 47.69], [-6.31, -0.25, 46.09], [-4.0, -6.92, 44.49], [-6.31, -0.26, 41.33], [-4.0, -6.92, 39.73], [-6.31, -0.26, 38.13], [-4.01, -6.91, 35.08], [-6.33, -0.25, 33.47], [-4.01, -6.92, 31.87]], "relaxed_positions_A": [[-2.05, -3.51, 6.52], [-4.04, -4.66, 8.6], [-2.03, -1.17, 8.57], [0.01, -2.33, 10.03], [-4.06, -2.34, 10.07], [-2.01, -3.49, 11.54], [2.0, -3.51, 11.54], [-2.02, -1.17, 13.85], [-4.04, -4.67, 13.85], [-4.04, -2.33, 16.18], [0.0, -2.33, 16.18], [0.0, 0.0, 17.65], [-2.02, -3.5, 17.65], [-2.02, -1.17, 19.13], [-4.04, -4.67, 19.13], [0.0, -2.33, 21.46], [-4.04, -2.33, 21.46], [-2.03, -3.51, 23.77], [-4.03, -6.99, 23.77], [-4.06, -4.67, 25.28], [-2.0, -1.16, 25.24], [-0.01, -2.34, 26.69], [-4.03, -2.33, 26.71], [-2.0, -3.5, 28.8], [-4.07, -0.02, 6.52], [-6.06, -1.16, 8.6], [-0.01, -4.67, 8.57], [2.03, -5.83, 10.03], [-2.04, -5.84, 10.07], [0.01, -6.99, 11.54], [-0.02, -0.01, 11.54], [0.0, -4.67, 13.85], [-6.06, -1.17, 13.85], [-2.02, -5.83, 16.18], [2.02, -5.83, 16.18], [2.02, -3.5, 17.65], [-4.04, 0.0, 17.65], [0.0, -4.67, 19.13], [-6.06, -1.17, 19.13], [2.02, -5.83, 21.46], [-2.02, -5.83, 21.46], [-4.05, -0.01, 23.77], [-6.05, -3.49, 23.77], [-6.08, -1.18, 25.28], [0.02, -4.66, 25.24], [2.01, -5.84, 26.69], [-2.01, -5.83, 26.71], [0.02, -6.98, 28.79], [-4.59, -5.24, 54.05], [1.76, -4.91, 52.44], [-4.59, -5.24, 50.84], [1.76, -4.91, 47.77], [-4.59, -5.25, 46.17], [1.76, -4.91, 44.58], [-4.59, -5.25, 41.42], [1.76, -4.91, 39.82], [-4.59, -5.25, 38.22], [1.76, -4.92, 35.1], [-4.59, -5.25, 33.49], [1.76, -4.92, 31.88], [-1.71, -4.24, 54.05], [-3.44, -3.91, 52.44], [-1.71, -4.24, 50.84], [-3.44, -3.91, 47.77], [-1.7, -4.25, 46.17], [-3.44, -3.91, 44.58], [-1.7, -4.25, 41.42], [-3.43, -3.91, 39.82], [-1.7, -4.25, 38.22], [-3.44, -3.92, 35.1], [-1.7, -4.25, 33.49], [-3.44, -3.92, 31.89], [-4.01, -2.24, 54.05], [-5.75, -1.91, 52.44], [-4.02, -2.24, 50.84], [-5.75, -1.91, 47.77], [-4.01, -2.25, 46.17], [-5.75, -1.91, 44.58], [-4.01, -2.25, 41.42], [-5.74, -1.91, 39.82], [-4.01, -2.25, 38.22], [-5.74, -1.92, 35.1], [-4.01, -2.25, 33.49], [-5.74, -1.92, 31.88], [1.18, -3.24, 54.05], [-0.55, -2.91, 52.44], [1.18, -3.24, 50.84], [-0.55, -2.91, 47.77], [1.18, -3.25, 46.17], [-0.55, -2.91, 44.58], [1.18, -3.25, 41.42], [-0.55, -2.91, 39.82], [1.18, -3.25, 38.22], [-0.54, -2.92, 35.1], [1.19, -3.25, 33.49], [-0.54, -2.92, 31.89], [-1.13, -1.24, 54.05], [-2.86, -0.91, 52.44], [-1.13, -1.24, 50.84], [-2.86, -0.91, 47.77], [-1.13, -1.25, 46.17], [-2.86, -0.91, 44.58], [-1.13, -1.25, 41.42], [-2.86, -0.91, 39.82], [-1.13, -1.25, 38.22], [-2.86, -0.92, 35.1], [-1.12, -1.25, 33.49], [-2.85, -0.92, 31.89], [0.6, -6.24, 54.05], [-1.13, -5.91, 52.44], [0.6, -6.24, 50.84], [-1.13, -5.91, 47.77], [0.6, -6.25, 46.17], [-1.13, -5.91, 44.58], [0.61, -6.25, 41.42], [-1.13, -5.91, 39.82], [0.61, -6.25, 38.22], [-1.12, -5.92, 35.1], [0.61, -6.25, 33.49], [-1.13, -5.91, 31.89], [-6.32, -0.24, 54.05], [-4.01, -6.91, 52.44], [-6.32, -0.24, 50.84], [-4.01, -6.91, 47.77], [-6.32, -0.25, 46.17], [-4.01, -6.91, 44.58], [-6.32, -0.25, 41.42], [-4.01, -6.91, 39.82], [-6.32, -0.25, 38.22], [-4.01, -6.92, 35.1], [-6.32, -0.25, 33.49], [-4.01, -6.92, 31.88]], "largest_force_eV_per_A": 0.014}, "notes_on_the_results": {"warnings": ["Alone, the slab of RbDyS₂ has states deep in its gap, as a face that isn't fully reconstructed does. Its bare levels, the dipole and the work may therefore be far from a real surface's, and so may the line-up where the crystals hardly bond.", "The joined cell has next to no gap in r²SCAN, so the offsets depend on how the states there are filled."]}, "run_times": ["structure search with the learned potential PET-MAD and D3 (132 atoms): 156 s on 16 vCPUs (AMD EPYC).", "r²SCAN+rVV10 potentials and edges of a bulk crystal in our DFT code, 2 runs (4 to 6 atoms): 4 to 7 s each on 16 vCPUs (AMD EPYC).", "HSE06 band edges of a bulk crystal in our DFT code (4 atoms): 16 s on 16 vCPUs (AMD EPYC).", "HSE06 band edges of a bulk crystal in our DFT code (6 atoms): 10 s on 16 vCPUs (AMD EPYC).", "r²SCAN+rVV10 relaxation of a slab in our DFT code, 3 runs (48 to 132 atoms): 36 to 316 s each on 16 vCPUs (Intel Xeon).", "r²SCAN+rVV10 single point of a slab in our DFT code, 3 runs (48 to 132 atoms): 51 to 398 s each on 16 vCPUs (Intel Xeon)."]}